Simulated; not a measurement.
{"material": "Fd-3m MgAl₂O₄(100) on P6₃/mmc LaSeF(10-10)", "family": "junctions of semiconductors and insulators", "design": {"substrate": "LaSeF", "film": "MgAl2O4", "fit": 1}, "method": "One abrupt interface between two stoichiometric slabs in vacuum, at 0 K, with the film strained to the substrate. Indices are on the axes of each space group's standard setting. Each crystal was relaxed beforehand in r²SCAN+rVV10 in VASP. The learned potential PET-MAD ranked its faces and endings, and with D3 chose the arrangement, and but for magnetic metals and some other magnets set the film's thinning and inner displacements and each slab's far face, which DFT holds as they are. r²SCAN+rVV10 in our DFT code (PAW, 480 eV, dipole correction) relaxed up to 6 Å on each side of the interface, and the same atoms of each slab alone, for up to three pairs of endings. The values are those of the pair with the highest work of separation less the cost of its two cuts, which is the potential's less what the bare slabs gain in DFT. That pair's bare film is then compared, by its shape, with a table, made once beforehand, of the substrates that this library's calculations relaxed for the same cut of its face. Here the most like of them lies clearly above the lowest in a cell that tiles this one, of those with no more paired anions. So the film is also started from that lowest slab, strained to fit, and relaxed and run in the same way as the search's. It ends 0.82 J/m² lower, so the work of separation, the film's bare levels and the dipole are that film's. The field that carries the film's band edges to the interface in the joined cell is still fitted with the search's own film. Band edges are those of the unstrained bulk crystals in HSE06, plus any spin–orbit shift, lined up by the atoms' potentials in each slab's middle, and followed to the interface along any field there. The spin–orbit shifts of LaSeF are from r²SCAN in VASP.", "check_against_measurements": {"summary": "The valence offsets were compared with published measurements on 103 pairs, whatever face was measured, and the conduction offsets on 40, many of them derived from measured gaps. They were 0.91 and 0.93 eV off (root mean square). Half of the valence offsets were within 0.38 eV, but 19 missed by over 1 eV, and the worst by 3.9 eV. Sorted afterwards, those with a face that is said to be made neutral by a partly filled plane, or with a warning of a field, did no better than predicting no change, and those with a gap of over 6 eV were about 1.2 eV off. The work and the dipole are unchecked. About a fifth of the library was added after this comparison: most of its magnets, ordered alloys and semimetals, every crystal of over 24 atoms, and those with Pr, Nd or a noble gas.", "properties": {"valence offset": {"bar": "missed, with a mean error in a change of 0.92 eV, against a bar of 0.35 and 1.76 for predicting no change", "least_change_taken_as_resolved": "0.95 eV"}, "conduction offset": {"bar": "missed, with a mean error in a change of 0.70 eV, against a bar of 0.35 and 1.42 for predicting no change", "least_change_taken_as_resolved": "0.95 eV"}}}, "known_limit": "Our DFT code often warns that a k-mesh, which is shifted off Γ, lacks the crystal's symmetry. For 107 bulk crystals with that warning, the HSE06 gaps were within 0.1 eV of VASP's. Its effect on the slabs is untested.", "warnings": ["Nothing tests how far the two crystals would react in time, or whether this interface could be grown. Other faces, endings or oxygen contents can give very different values."], "caution": "Some of these results are doubtful; see the notes after them.", "substrate": {"formula": "LaSeF", "space_group": "P6_3/mmc", "lattice_lengths_A": [4.205, 4.205, 8.193], "face": "(10-10)", "cells_in_the_ending": 1, "outer_planes_before_relaxing": "F, La at 1.2 Å, Se₂ at 2.4 Å", "on_the_relaxed_bare_face": "each element's outermost atom lies at a depth of 0.0 Å for F, 1.2 Å for La and 2.4 Å for Se", "hse06_gap_eV": 2.45, "r2scan_rvv10_gap_without_spin_orbit_coupling_eV": 2.08, "spin_orbit_coupling_included": true, "bare_ionisation_energy_eV": 5.4, "bare_electron_affinity_eV": 2.96}, "film": {"formula": "MgAl2O4", "space_group": "Fd-3m", "lattice_lengths_A": [8.062, 8.062, 8.062], "face": "(100)", "cells_in_the_ending": 1, "outer_planes_before_relaxing": "AlO₂, Mg at 1.1 Å, Al₂O₄ at 2.1 Å (the cut goes through a plane of Al₂O₄, and leaves it partly filled, with AlO₂)", "on_the_relaxed_bare_face": "each element's outermost atom lies at a depth of 0.0 Å for O, 1.0 Å for Al and 1.2 Å for Mg", "note": "The lattice lengths are the unstrained crystal's, and the bare levels the strained film's.", "hse06_gap_eV": 7.27, "r2scan_rvv10_gap_without_spin_orbit_coupling_eV": 6.22, "spin_orbit_coupling_included": false, "bare_ionisation_energy_eV": 8.87, "bare_electron_affinity_eV": 1.6}, "fit": "2 cells of MgAl₂O₄(100) on 2 of LaSeF(10-10), with [010] along [0001], in 68.9 Å² and 186 atoms; the film is strained by +4.3% and +1.6% in the plane and −3.3% along its normal", "values": {"valence_offset_eV": null, "conduction_offset_eV": null, "work_of_separation_J_per_m2": null, "shortest_distance_across_A": null, "interface_dipole_eV": null, "alignment": null}, "standard_errors": {}, "definitions": {"valence_offset_eV": "The film's valence edge less the substrate's.", "conduction_offset_eV": "The film's conduction edge less the substrate's.", "work_of_separation_J_per_m2": "The energy to part the interface into two relaxed slabs, with the film still strained.", "shortest_distance_across_A": "The shortest distance between an atom of the substrate and one of the film.", "interface_dipole_eV": "How far joining raises the film's levels against the substrate's, from where a common vacuum level puts them."}, "search": ["LaSeF ends, before relaxing and in one cell of its face, in F, La at 1.2 Å, Se₂ at 2.4 Å", "MgAl₂O₄ ends, before relaxing and in one cell of its face, in AlO₂, Mg at 1.1 Å, Al₂O₄ at 2.1 Å (the cut goes through a plane of Al₂O₄, and leaves it partly filled, with AlO₂)"], "other_endings": [], "bonding": null, "structure": {"cell_A": [[0.0, 8.193, 0.0], [-8.411, 0.0, 0.0], [0.0, 0.0, 51.2]], "symbols": "F La Se Se La F La F Se Se La F La F Se Se La F La F Se Se La F La F Se Se La F F La Se Se La F La F Se Se La F La F Se Se La F La F Se Se La F La F Se Se La F O Al O Mg O O Al Al O O Mg O O Al Al O O Mg O O Al Al O O Mg O O Al Al O O Mg O O Al Al O O Mg O O Al Al O O Mg O O Al Al O O Mg O O Al Al O O Mg O Al O O Al O Mg O O Al Al O O Mg O O Al Al O O Mg O O Al Al O O Mg O O Al Al O O Mg O O Al Al O O Mg O O Al Al O O Mg O O Al Al O O Mg O O Al Al O O Mg O Al O", "substrate_atoms": 60, "positions_from_the_learned_potential_A": [[-8.41, 2.05, 6.82], [-2.1, 2.05, 8.03], [-8.41, 8.16, 9.19], [-8.41, 4.13, 9.19], [-2.1, 6.14, 10.38], [-2.1, 2.05, 10.39], [-4.2, 2.05, 11.6], [-4.2, 6.14, 11.63], [-2.11, 8.19, 12.82], [-2.11, 4.1, 12.83], [-0.0, 6.14, 14.04], [-0.0, 2.05, 14.04], [-2.1, 2.05, 15.25], [-2.1, 6.14, 15.25], [-0.0, 0.0, 16.47], [-0.0, 4.1, 16.47], [-2.1, 6.14, 17.68], [-2.1, 2.05, 17.68], [-4.21, 2.05, 18.9], [-4.21, 6.14, 18.9], [-2.1, 0.01, 20.11], [-2.1, 4.08, 20.11], [-0.02, 6.2, 21.3], [-0.0, 2.05, 21.35], [-2.11, 2.04, 22.57], [-2.08, 6.17, 22.53], [-4.22, 0.02, 23.8], [-4.2, 4.08, 23.65], [-2.08, 5.9, 24.97], [-4.18, 5.97, 26.43], [-4.21, 2.05, 6.82], [-6.31, 2.05, 8.03], [-4.2, 8.16, 9.19], [-4.2, 4.13, 9.19], [-6.31, 6.14, 10.38], [-6.31, 2.05, 10.39], [-8.41, 2.05, 11.6], [-8.41, 6.14, 11.63], [-6.31, 8.19, 12.82], [-6.31, 4.1, 12.83], [-4.21, 6.14, 14.04], [-4.21, 2.05, 14.04], [-6.31, 2.05, 15.25], [-6.31, 6.14, 15.25], [-4.21, 0.0, 16.47], [-4.21, 4.1, 16.47], [-6.31, 6.14, 17.68], [-6.31, 2.05, 17.68], [-8.41, 2.05, 18.9], [-8.41, 6.14, 18.9], [-6.32, 0.02, 20.1], [-6.31, 4.08, 20.11], [-4.18, 6.11, 21.32], [-4.2, 1.99, 21.34], [-6.3, 2.05, 22.58], [-6.33, 6.18, 22.43], [-0.02, 0.1, 23.86], [-8.41, 4.05, 23.72], [-6.36, 6.26, 24.82], [-8.35, 6.03, 26.47], [-5.9, 6.4, 44.38], [-6.34, 7.86, 43.75], [-2.88, 5.28, 43.85], [-4.88, 5.27, 43.27], [-0.12, 5.87, 42.17], [-5.92, 8.09, 42.02], [-6.24, 1.94, 42.14], [-8.22, 4.09, 41.84], [-3.95, 6.3, 41.86], [-6.29, 3.92, 42.09], [-7.26, 6.94, 41.05], [-8.02, 3.95, 40.04], [-6.28, 2.09, 40.18], [-6.08, 3.99, 40.09], [-4.02, 6.06, 40.05], [-4.15, 4.11, 40.02], [-5.98, 5.91, 39.99], [-5.1, 0.96, 39.08], [-4.15, 5.92, 38.18], [-5.97, 4.11, 38.18], [-6.11, 6.04, 38.12], [-4.01, 3.99, 38.12], [-8.07, 6.16, 38.05], [-2.05, 3.87, 38.05], [-7.16, 2.97, 37.14], [-3.87, 3.87, 36.24], [-6.25, 6.17, 36.24], [-6.11, 8.09, 36.17], [-8.21, 6.04, 36.17], [-8.36, 4.12, 36.1], [-5.97, 1.82, 36.1], [-5.06, 5.02, 35.2], [-4.15, 1.82, 34.29], [-1.76, 4.11, 34.29], [-6.11, 1.94, 34.22], [-8.22, 3.99, 34.22], [-3.86, 6.16, 34.15], [-6.26, 3.87, 34.15], [-2.96, 2.97, 33.24], [-8.07, 3.87, 32.34], [-6.25, 2.07, 32.34], [-6.11, 3.99, 32.27], [-4.01, 6.04, 32.27], [-4.15, 4.12, 32.2], [-5.97, 5.92, 32.2], [-0.88, 5.0, 31.28], [-4.15, 5.91, 30.38], [-5.95, 4.11, 30.37], [-6.12, 6.05, 30.32], [-3.98, 4.0, 30.34], [-8.07, 6.18, 30.31], [-6.28, 7.96, 30.22], [-7.13, 2.91, 29.34], [-3.88, 3.78, 28.42], [-6.33, 6.13, 28.47], [-6.2, 8.13, 28.28], [-8.28, 6.02, 28.48], [-8.27, 4.09, 28.26], [-5.87, 1.79, 28.38], [-5.31, 4.72, 27.53], [-5.88, 7.91, 26.49], [-8.22, 4.1, 26.42], [-6.52, 4.26, 26.14], [-1.69, 2.3, 44.38], [-2.14, 3.76, 43.75], [-7.08, 1.19, 43.85], [-0.68, 1.17, 43.27], [-4.32, 1.78, 42.17], [-1.72, 3.99, 42.02], [-2.03, 6.04, 42.14], [-4.02, 8.19, 41.84], [-8.16, 2.2, 41.86], [-2.08, 8.02, 42.09], [-3.05, 2.85, 41.05], [-3.82, 8.04, 40.04], [-2.07, 6.18, 40.18], [-1.87, 8.09, 40.09], [-8.22, 1.96, 40.05], [-8.36, 0.01, 40.02], [-1.77, 1.82, 39.99], [-0.9, 5.06, 39.08], [-8.36, 1.82, 38.18], [-1.76, 0.02, 38.18], [-1.91, 1.94, 38.12], [-8.22, 8.09, 38.12], [-3.86, 2.06, 38.05], [-6.26, 7.97, 38.05], [-2.96, 7.06, 37.14], [-8.07, 7.96, 36.24], [-2.05, 2.07, 36.24], [-1.91, 3.99, 36.17], [-4.01, 1.94, 36.17], [-4.15, 0.02, 36.1], [-1.76, 5.92, 36.1], [-0.86, 0.92, 35.2], [-8.36, 5.92, 34.29], [-5.97, 0.02, 34.29], [-1.91, 6.04, 34.22], [-4.01, 8.09, 34.22], [-8.07, 2.06, 34.15], [-2.05, 7.97, 34.15], [-7.16, 7.06, 33.24], [-3.87, 7.96, 32.34], [-2.05, 6.17, 32.34], [-1.91, 8.09, 32.27], [-8.21, 1.94, 32.27], [-8.36, 0.02, 32.2], [-1.76, 1.82, 32.2], [-5.1, 0.89, 31.31], [-8.36, 1.82, 30.39], [-1.76, 0.01, 30.38], [-1.88, 1.94, 30.33], [-8.22, 8.1, 30.33], [-3.84, 2.05, 30.37], [-2.05, 3.82, 30.22], [-2.92, 7.01, 29.34], [-8.13, 7.97, 28.39], [-2.1, 2.0, 28.41], [-1.92, 3.99, 28.26], [-4.07, 1.9, 28.59], [-4.08, 0.06, 28.27], [-1.7, 5.83, 28.44], [-1.18, 0.61, 27.36], [-1.58, 3.93, 26.43], [-4.11, 7.85, 26.5], [-2.38, 7.85, 26.25]], "relaxed_positions_A": [[-8.41, 2.05, 6.82], [-2.1, 2.05, 8.03], [-8.41, 8.16, 9.19], [-8.41, 4.13, 9.19], [-2.1, 6.14, 10.38], [-2.1, 2.05, 10.39], [-4.2, 2.05, 11.6], [-4.2, 6.14, 11.63], [-2.11, 8.19, 12.82], [-2.11, 4.1, 12.83], [0.0, 6.14, 14.04], [0.0, 2.05, 14.04], [-2.1, 2.05, 15.25], [-2.1, 6.14, 15.25], [0.0, 0.0, 16.47], [0.0, 4.1, 16.47], [-2.1, 6.14, 17.68], [-2.1, 2.05, 17.68], [-4.21, 2.05, 18.9], [-4.21, 6.14, 18.9], [-2.1, 0.01, 20.11], [-2.1, 4.08, 20.11], [-0.02, 6.18, 21.31], [-0.0, 2.06, 21.35], [-2.11, 2.03, 22.55], [-2.09, 6.14, 22.54], [-4.21, 0.01, 23.8], [-4.2, 4.06, 23.69], [-2.08, 5.93, 24.97], [-4.17, 5.99, 26.44], [-4.21, 2.05, 6.82], [-6.31, 2.05, 8.03], [-4.2, 8.16, 9.19], [-4.2, 4.13, 9.19], [-6.31, 6.14, 10.38], [-6.31, 2.05, 10.39], [-8.41, 2.05, 11.6], [-8.41, 6.14, 11.63], [-6.31, 8.19, 12.82], [-6.31, 4.1, 12.83], [-4.21, 6.14, 14.04], [-4.21, 2.05, 14.04], [-6.31, 2.05, 15.25], [-6.31, 6.14, 15.25], [-4.21, 0.0, 16.47], [-4.21, 4.1, 16.47], [-6.31, 6.14, 17.68], [-6.31, 2.05, 17.68], [-8.41, 2.05, 18.9], [-8.41, 6.14, 18.9], [-6.31, 0.02, 20.1], [-6.31, 4.08, 20.11], [-4.18, 6.11, 21.33], [-4.21, 1.98, 21.34], [-6.3, 2.04, 22.55], [-6.32, 6.16, 22.44], [-0.03, 0.05, 23.81], [-8.41, 4.04, 23.74], [-6.35, 6.24, 24.82], [-8.34, 6.05, 26.5], [-5.9, 6.41, 44.4], [-6.34, 7.87, 43.78], [-2.88, 5.29, 43.88], [-4.88, 5.28, 43.29], [-0.11, 5.88, 42.2], [-5.92, 8.1, 42.05], [-6.24, 1.95, 42.17], [-8.22, 4.1, 41.87], [-3.95, 6.31, 41.89], [-6.28, 3.93, 42.12], [-7.26, 6.96, 41.08], [-8.02, 3.96, 40.07], [-6.28, 2.1, 40.21], [-6.07, 4.0, 40.12], [-4.02, 6.07, 40.07], [-4.15, 4.12, 40.04], [-5.98, 5.92, 40.01], [-5.1, 0.97, 39.11], [-4.15, 5.93, 38.21], [-5.97, 4.12, 38.21], [-6.11, 6.05, 38.15], [-4.01, 4.0, 38.15], [-8.07, 6.17, 38.08], [-2.05, 3.88, 38.08], [-7.16, 2.98, 37.17], [-3.87, 3.88, 36.26], [-6.25, 6.18, 36.26], [-6.11, 8.1, 36.2], [-8.21, 6.05, 36.2], [-8.35, 4.13, 36.13], [-5.97, 1.83, 36.13], [-5.06, 5.03, 35.22], [-4.15, 1.83, 34.31], [-1.76, 4.12, 34.31], [-6.11, 1.96, 34.25], [-8.21, 4.0, 34.25], [-3.86, 6.17, 34.18], [-6.26, 3.88, 34.18], [-2.96, 2.98, 33.27], [-8.07, 3.88, 32.36], [-6.25, 2.08, 32.36], [-6.11, 4.0, 32.3], [-4.01, 6.05, 32.3], [-4.15, 4.13, 32.23], [-5.97, 5.93, 32.23], [-0.88, 5.01, 31.3], [-4.15, 5.92, 30.4], [-5.95, 4.12, 30.4], [-6.12, 6.06, 30.34], [-3.98, 4.01, 30.37], [-8.06, 6.19, 30.33], [-6.28, 7.98, 30.24], [-7.13, 2.92, 29.36], [-3.88, 3.8, 28.44], [-6.32, 6.14, 28.49], [-6.19, 8.15, 28.28], [-8.28, 6.04, 28.5], [-8.27, 4.11, 28.28], [-5.87, 1.8, 28.39], [-5.3, 4.74, 27.54], [-5.87, 7.92, 26.49], [-8.23, 4.13, 26.45], [-6.53, 4.28, 26.16], [-1.69, 2.31, 44.4], [-2.13, 3.77, 43.78], [-7.08, 1.2, 43.88], [-0.68, 1.18, 43.29], [-4.32, 1.79, 42.2], [-1.72, 4.0, 42.05], [-2.03, 6.05, 42.17], [-4.02, 8.2, 41.87], [-8.16, 2.21, 41.89], [-2.08, 8.03, 42.12], [-3.05, 2.86, 41.08], [-3.82, 8.05, 40.07], [-2.07, 6.2, 40.21], [-1.87, 8.1, 40.12], [-8.22, 1.97, 40.07], [-8.36, 0.02, 40.04], [-1.77, 1.83, 40.01], [-0.9, 5.07, 39.11], [-8.36, 1.83, 38.21], [-1.76, 0.03, 38.21], [-1.91, 1.96, 38.15], [-8.21, 8.1, 38.15], [-3.86, 2.08, 38.08], [-6.26, 7.98, 38.08], [-2.96, 7.08, 37.17], [-8.07, 7.98, 36.26], [-2.05, 2.08, 36.26], [-1.91, 4.0, 36.2], [-4.01, 1.95, 36.2], [-4.15, 0.03, 36.13], [-1.76, 5.93, 36.13], [-0.85, 0.93, 35.22], [-8.36, 5.93, 34.31], [-5.97, 0.03, 34.31], [-1.91, 6.05, 34.25], [-4.01, 8.1, 34.25], [-8.07, 2.08, 34.18], [-2.05, 7.98, 34.18], [-7.16, 7.08, 33.27], [-3.87, 7.98, 32.36], [-2.05, 6.18, 32.36], [-1.91, 8.1, 32.3], [-8.21, 1.95, 32.3], [-8.35, 0.03, 32.23], [-1.76, 1.83, 32.23], [-5.09, 0.9, 31.33], [-8.36, 1.83, 30.41], [-1.76, 0.03, 30.41], [-1.89, 1.95, 30.34], [-8.21, 8.11, 30.35], [-3.84, 2.06, 30.38], [-2.05, 3.83, 30.25], [-2.92, 7.02, 29.36], [-8.13, 7.99, 28.42], [-2.1, 2.01, 28.43], [-1.92, 4.01, 28.28], [-4.07, 1.91, 28.6], [-4.09, 0.07, 28.29], [-1.69, 5.85, 28.47], [-1.18, 0.63, 27.37], [-1.58, 3.96, 26.45], [-4.11, 7.86, 26.51], [-2.38, 7.88, 26.26]], "largest_force_eV_per_A": 0.023}, "notes_on_the_results": {"warnings": ["MgAl₂O₄'s bare levels, and so the dipole, are those of its partly filled plane, and may be far from a real surface's. So may the line-up, where the crystals hardly bond.", "Alone, the slab of MgAl₂O₄ has rearranged, moving an atom of O by 2.8 Å. Its bare levels are that slab's, and the work is measured against it.", "The joined cell is the search's own, and wasn't started again from the lower bare film, so it may not be the lowest. A lower one would have a higher work, and could have another line-up and dipole.", "The comparison with measurements had each search's own bare slabs and joined cell, so it doesn't test a work that is found this way."], "why_null": "Values of valence_offset_eV, conduction_offset_eV, work_of_separation_J_per_m2, shortest_distance_across_A, interface_dipole_eV, alignment and bonding that aren't known to be sound are left out."}, "run_times": ["structure search with the learned potential PET-MAD and D3 (186 atoms): 533 s on 16 vCPUs (AMD EPYC).", "r²SCAN+rVV10 potentials and edges of a bulk crystal in our DFT code, 2 runs (6 to 14 atoms): 4 to 6 s each on 16 vCPUs (AMD EPYC).", "HSE06 band edges of a bulk crystal in our DFT code, 2 runs (6 to 14 atoms): 10 to 11 s each on 16 vCPUs (AMD EPYC, Intel Xeon).", "r²SCAN+rVV10 relaxation of a slab in our DFT code, 3 runs (60 to 186 atoms): 53 to 466 s each on 16 vCPUs (AMD EPYC).", "r²SCAN+rVV10 single point of a slab in our DFT code, 3 runs (60 to 186 atoms): 37 to 442 s each on 16 vCPUs (AMD EPYC).", "r²SCAN+rVV10 relaxation of the film that starts from the table's slab in our DFT code (126 atoms): 104 s on 16 vCPUs (Intel Xeon).", "r²SCAN+rVV10 single point of the film that starts from the table's slab in our DFT code (126 atoms): 161 s on 16 vCPUs (Intel Xeon).", "HSE06 band edges of LaSeF, at listed points and over the zone, in our DFT code (6 atoms): 18 s on 16 vCPUs (Intel Xeon).", "HSE06 band edges of MgAl₂O₄, at listed points and over the zone, in our DFT code (14 atoms): 17 s on 16 vCPUs (AMD EPYC)."]}